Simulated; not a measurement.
{"formula": "Y2Pd4ZnSn3", "space_group": "P-4m2", "property": "Bader charges", "method": {"name": "r²SCAN, with Bader's analysis of the density", "program": "our DFT code", "known_error": "In our tests on over 100 crystals, our DFT code's and VASP's mean charges of an element differed by 0.01 e in the median, and by about 0.3 e at most, in perchlorates, where our DFT code's match a calculation with all the electrons."}, "notes": ["Sites are numbered by element in the order of the structure's list, and are given only where an element's atoms differ by 0.05 e or more.", "A Bader charge is not an oxidation state: in a salt it's usually smaller, and in an alloy it also counts how the atoms share the space.", "Our own script averages the atoms' charges, and gives any maximum of the density on a bond between two like atoms of a non-metal or metalloid to those atoms.", "Electrons between the atoms, as in an electride, count as an atom's unless the density has a maximum there.", "The values leave out spin–orbit coupling."], "structure": {"cell": {"a": 4.323, "c": 11.07}, "sites": [["Y", "2g", 0, 0.5, 0.2602], ["Pd", "1a", 0, 0, 0], ["Pd", "1b", 0.5, 0.5, 0], ["Pd", "2g", 0, 0.5, 0.6328], ["Zn", "1c", 0.5, 0.5, 0.5], ["Sn", "1d", 0, 0, 0.5], ["Sn", "2g", 0, 0.5, 0.8635]], "relaxed_in": "r²SCAN", "starting_structure": "a guess, made by putting other elements into a known structure and scaling its cell"}, "values": {"mean_charges_e": {"Y": 1.77, "Pd": -0.97, "Zn": 0.14, "Sn": 0.07}, "charges_of_unlike_sites_e": {"Pd1": -0.71, "Pd2": -0.71, "Pd3": -1.23}, "mean_basin_volumes_Å3": {"Y": 17.3, "Pd": 22.5, "Zn": 15.6, "Sn": 22.3}}, "ground_state": {"method": "r²SCAN", "program": "our DFT code", "energy_above_hull_meV_per_atom": 86, "magnetic_order": "none"}, "run_times": {"this_property": ["Our DFT code, r²SCAN single point with Bader charges (10 atoms, 432 k-points): 37 s on 4 vCPUs (AMD EPYC)."]}}